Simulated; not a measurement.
{"series": "Paramagnetic defects on a site of N in wurtzite AlN, at the charge +3", "what_changes": "what is there (a small v is a vacancy)", "about": "These values are gathered from the members' own records, and the series may have further members that aren't given here. A pair of members is compared in the methods that have both. The methods disagree on it if two put it in opposite orders, each by more than any stated margin, and it's otherwise too close to tell if one is within that margin. Signs are counted likewise. A percentage is null where the mean size is within the margin. Agreement between methods doesn't show that they're right.", "quantities": [{"quantity": "the principal hyperfine coupling of ²⁷Al, for the shell and along the axis where it's largest in HSE06, in MHz", "methods_and_checks": ["These are calculated by DFT in VASP, in HSE06, a dielectric-dependent PBE0, r²SCAN and PBEsol, all at HSE06's static structure, with no spin–orbit coupling. Even in the hybrids, a small isotropic part can be off by tens of per cent or more for that reason, as each record's tests on radicals show. Each cell has one k-point. For the same spin density a coupling goes as 1/S. Against measured couplings, HSE06's median error in size was 7% for nuclei other than transition-metal guests' own, which passed our check, and 39% for those, which missed it: d³ and d⁵ ions were too small, and the d⁷ and d⁸ ions of Co, Ni and Cu too large."], "members": [{"member": "Al_N, S = 1/2", "note": "never the lowest charge", "HSE06": 244.0, "DD-PBE0": 244.0, "r²SCAN": 293.0, "PBEsol": 220.0}, {"member": "As_N, S = 1/2", "HSE06": -14.5, "DD-PBE0": -14.3, "r²SCAN": -14.5, "PBEsol": -11.1}, {"member": "P_N, S = 1/2", "note": "perhaps not the lowest state", "HSE06": 15.8, "DD-PBE0": 16.0, "r²SCAN": 16.5, "PBEsol": 16.9}, {"member": "Sb_N, S = 3/2", "note": "another state is close", "HSE06": -15.3, "DD-PBE0": -15.0, "r²SCAN": -13.7, "PBEsol": -7.77}], "agreement": {"margin": 1.0, "all methods": {"on_each_member's_sign": {"agree": 4, "disagree": 0}, "on_each_pair's_order": {"agree": 5, "disagree": 0, "too_close_to_tell": 1}}, "DD-PBE0 against HSE06": {"on_each_member's_sign": {"agree": 4, "disagree": 0}, "on_each_pair's_order": {"agree": 5, "disagree": 0, "too_close_to_tell": 1}, "mean_difference": 0.175, "mean_absolute_difference_as_percent_of_the_mean_size": 0.2, "mean_absolute_difference_in_changes_between_members_as_percent_of_their_mean_size": 0.1}, "r²SCAN against HSE06": {"on_each_member's_sign": {"agree": 4, "disagree": 0}, "on_each_pair's_order": {"agree": 5, "disagree": 0, "too_close_to_tell": 1}, "mean_difference": 12.8, "mean_absolute_difference_as_percent_of_the_mean_size": 17.7, "mean_absolute_difference_in_changes_between_members_as_percent_of_their_mean_size": 18.3}, "PBEsol against HSE06": {"on_each_member's_sign": {"agree": 4, "disagree": 0}, "on_each_pair's_order": {"agree": 5, "disagree": 0, "too_close_to_tell": 1}, "mean_difference": -2.99, "mean_absolute_difference_as_percent_of_the_mean_size": 12.4, "mean_absolute_difference_in_changes_between_members_as_percent_of_their_mean_size": 12.0}}}, {"quantity": "the principal hyperfine coupling of ¹⁴N, for the shell and along the axis where it's largest in HSE06, in MHz", "methods_and_checks": ["These are calculated by DFT in VASP, in HSE06, a dielectric-dependent PBE0, r²SCAN and PBEsol, all at HSE06's static structure, with no spin–orbit coupling. Even in the hybrids, a small isotropic part can be off by tens of per cent or more for that reason, as each record's tests on radicals show. Each cell has one k-point. For the same spin density a coupling goes as 1/S. Against measured couplings, HSE06's median error in size was 7% for nuclei other than transition-metal guests' own, which passed our check, and 39% for those, which missed it: d³ and d⁵ ions were too small, and the d⁷ and d⁸ ions of Co, Ni and Cu too large."], "members": [{"member": "Al_N, S = 1/2", "note": "never the lowest charge", "HSE06": 26.8, "DD-PBE0": 26.7, "r²SCAN": 28.8, "PBEsol": 24.5}, {"member": "As_N, S = 1/2", "HSE06": 17.5, "DD-PBE0": 17.4, "r²SCAN": 20.0, "PBEsol": 15.1}, {"member": "P_N, S = 1/2", "note": "perhaps not the lowest state", "HSE06": 16.4, "DD-PBE0": 16.2, "r²SCAN": 18.7, "PBEsol": 14.3}, {"member": "Sb_N, S = 3/2", "note": "another state is close", "HSE06": 11.3, "DD-PBE0": 11.2, "r²SCAN": 12.7, "PBEsol": 9.88}], "agreement": {"margin": 1.0, "all methods": {"on_each_member's_sign": {"agree": 4, "disagree": 0}, "on_each_pair's_order": {"agree": 5, "disagree": 0, "too_close_to_tell": 1}}, "DD-PBE0 against HSE06": {"on_each_member's_sign": {"agree": 4, "disagree": 0}, "on_each_pair's_order": {"agree": 6, "disagree": 0}, "mean_difference": -0.125, "mean_absolute_difference_as_percent_of_the_mean_size": 0.7, "mean_absolute_difference_in_changes_between_members_as_percent_of_their_mean_size": 0.6}, "r²SCAN against HSE06": {"on_each_member's_sign": {"agree": 4, "disagree": 0}, "on_each_pair's_order": {"agree": 6, "disagree": 0}, "mean_difference": 2.05, "mean_absolute_difference_as_percent_of_the_mean_size": 11.4, "mean_absolute_difference_in_changes_between_members_as_percent_of_their_mean_size": 7.6}, "PBEsol against HSE06": {"on_each_member's_sign": {"agree": 4, "disagree": 0}, "on_each_pair's_order": {"agree": 5, "disagree": 0, "too_close_to_tell": 1}, "mean_difference": -2.05, "mean_absolute_difference_as_percent_of_the_mean_size": 11.4, "mean_absolute_difference_in_changes_between_members_as_percent_of_their_mean_size": 6.6}}}]}